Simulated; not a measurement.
{"title": "The binding of Cu–N pairs in RuAl", "host": {"structure": "CsCl type", "space_group": "Pm-3m (221)", "sites_in_the_supercell": 108, "its_shortest_side_Å": 12.7}, "method": "Plane-wave PAW DFT in VASP 6.6.1, at 0 K and with no zero-point energy, in one periodic supercell of the ideal crystal. The learned potential PET-MAD proposed starts, and r²SCAN relaxed them. PBEsol and RPBE are single points on those structures, scaled to each one's own volume, and might themselves prefer others. All three share r²SCAN's corrections for a denser k-mesh and for elastic images. Relaxations were at a fixed lattice, at 420 eV on a 2×2×2 Γ-centred mesh. The pairs' began shaken, and any symmetry that they nearly ended with was then made exact. The guests' values are from final single points at 500 eV, on a 4×4×4 Γ-centred mesh, with Gaussian smearing of 0.2 eV extrapolated to none. The denser mesh is 5×5×5 Γ-centred, with r²SCAN's density held, so VASP warns of its stress and forces, which aren't used. The potential relaxed 33 placings of the pair, and r²SCAN 3 of those: the nearest few, and the potential's lowest. So a lower form, or a bound one further apart, can have been missed. Sites are compared without the correction for images, in the limit where the host is rich in Ru, and another composition can favour another site. No run with a guest had spin.", "definitions": "A binding energy is the total energy of the two lone guests' cells, less that of the pair's cell and the perfect one, so it's positive where they attract. It's corrected for each cell's elastic energy with its periodic images, by point dipoles in an anisotropic continuum, from r²SCAN's stresses and stiffness in all three methods. Each guest is on the site that r²SCAN found lowest for it alone, of those listed as tried, and may shift in a pair. Only the lowest place of each sort is given, and another, such as a second kind of void, can lie within 0.03 eV. The host lacks only the atoms that the guests replace. No further vacancy, antisite or third guest takes part, and nothing precipitates, though any of those may lie far lower. Spins are collinear, with no spin–orbit coupling. A relaxation volume is that by which the free crystal would swell, and a moment is that in the atom's own sphere. A guest's neighbours are the host's atoms up to 0.35 Å beyond its nearest. A lone guest's offset of under 0.1 Å from its site may only be left from a shaken start.", "lab_check": "Pairs in compounds haven't been checked against measurements.", "known_errors": "The cell's size is probably the largest error. Going from 108 to 256 atoms moved r²SCAN's binding energy of the closest pair by 0.004 eV (2%) for Al–Al in Cu and 0.005 (10%) for Cu–Cu in Al, but by 0.08 (48%) for Ti–O in Al, whose greatest fell by 0.06 (60%). So one of under about 0.1 eV may be the cell's, even where the methods agree. Relaxing at the coarser settings can leave 0.02 eV, which is 20% of a weak binding of 0.1 eV. In five cases, denser meshes moved r²SCAN's by up to 0.024 eV (at most 14% of a case's largest), and the other two methods', with the shared correction, by up to 0.04 (at most 42%). In two, a higher cutoff with harder datasets moved them by up to 0.008 eV (5%). Those tests moved a lone guest's relaxation volume by up to 1.3 Å³ (20%). A harder search with the same potential, from another seed, found no lower pair in 6 of 6 cases. All these tests were in Al or Cu, but for one of the self-consistent mesh in Mo. Halving the smearing moves a binding energy by 0.005 eV on average (5% of a weak one), and by up to 0.025. No second code has repeated these values.", "host's_volume_per_atom_Å³": {"r²SCAN": 13.27, "PBEsol": 13.19, "RPBE": 13.78}, "lone_guests_in_r²SCAN": {"Cu": {"site": "in place of Ru", "other_sites_tried_eV_above_it": {"in place of Al": 0.72}, "neighbours_Å": "8 Al at 2.64, 6 Ru at 2.93", "off_its_site_Å": 0.0, "Bader_charge": -0.72, "relaxation_volume_Å³": -0.8, "principal_elastic_dipoles_eV": [-1.0, -1.0, -1.0]}, "N": {"site": "between the sites", "other_sites_tried_eV_above_it": {"off-centre in a vacancy of Al": 2.06, "off-centre in a vacancy of Ru": 1.46}, "neighbours_Å": "2 Al at 1.82, 4 Ru at 2.11", "Bader_charge": -1.69, "relaxation_volume_Å³": 7.2, "principal_elastic_dipoles_eV": [7.2, 7.2, 15.5]}}, "pairs": [{"distance_Å": 2.18, "binding_energy_eV": {"r²SCAN": -0.243, "PBEsol": -0.253, "RPBE": -0.204}, "of_which_the_corrections_eV": {"for_images": 0.0, "to_the_densest_mesh": -0.004}, "r²SCAN": {"shared_neighbours": 2, "change_in_relaxation_volume_Å³": 0.5, "host's_largest_move_Å": 0.33, "Cu": {"neighbours_Å": "2 Al at 2.62, 4 Al at 2.66, 2 Al at 2.83, 2 Ru at 2.88", "off_its_site_Å": 0.04, "Bader_charge": -0.4}, "N": {"neighbours_Å": "2 Al at 1.82, 1 Ru at 2.07, 2 Ru at 2.09", "Bader_charge": -1.72}}}, {"distance_Å": 3.72, "binding_energy_eV": {"r²SCAN": -0.107, "PBEsol": -0.092, "RPBE": -0.101}, "of_which_the_corrections_eV": {"for_images": -0.005, "to_the_densest_mesh": -0.007}, "r²SCAN": {"shared_neighbours": 1, "change_in_relaxation_volume_Å³": -0.1, "host's_largest_move_Å": 0.34, "Cu": {"neighbours_Å": "1 Al at 2.49, 1 Al at 2.60, 3 Al at 2.63, 2 Al at 2.65, 1 Al at 2.67", "off_its_site_Å": 0.06, "Bader_charge": -0.82}, "N": {"neighbours_Å": "2 Al at 1.82, 3 Ru at 2.10, 1 Ru at 2.11", "Bader_charge": -1.7}}}, {"distance_Å": 4.69, "binding_energy_eV": {"r²SCAN": -0.07, "PBEsol": -0.067, "RPBE": -0.062}, "of_which_the_corrections_eV": {"for_images": 0.002, "to_the_densest_mesh": -0.006}, "r²SCAN": {"shared_neighbours": 1, "change_in_relaxation_volume_Å³": 0.0, "host's_largest_move_Å": 0.33, "Cu": {"neighbours_Å": "2 Al at 2.63, 2 Al at 2.64, 4 Al at 2.65, 1 Ru at 2.91, 2 Ru at 2.92, 2 Ru at 2.93, 1 Ru at 2.95", "off_its_site_Å": 0.02, "Bader_charge": -0.7}, "N": {"neighbours_Å": "2 Al at 1.82, 2 Ru at 2.10, 1 Ru at 2.11, 1 Ru at 2.14", "Bader_charge": -1.69}}}], "greatest_binding_energy_of_these_eV": {"r²SCAN": -0.07, "PBEsol": -0.067, "RPBE": -0.062}, "the_methods'_agreement": {"the_closest_form": "repels in r²SCAN, PBEsol and RPBE", "each_method's_lowest_form": "repels in r²SCAN, PBEsol and RPBE", "methods_that_prefer_another_form_than_r²SCAN's_by_over_0.02_eV": "none"}, "atoms_near_r²SCAN's_lowest_pair_Å": "Cu 0.00 0.00 0.00; N 1.49 0.00 4.45; Al 1.49 1.82 4.46; Al 1.49 -1.82 4.46; Ru 0.01 0.00 5.92; Ru 2.98 0.00 2.96; Ru 2.98 0.00 5.94; Ru 0.01 0.00 2.91; Al -1.52 1.53 1.50; Al -1.52 -1.53 1.50; Al 1.52 1.56 1.50; Al 1.52 -1.56 1.50; Al 1.53 -1.52 -1.54; Al 1.53 1.52 -1.54; Al -1.53 1.51 -1.55; Al -1.53 -1.51 -1.55; Ru -2.92 0.00 -0.02; Ru 2.92 0.00 0.00; Ru 0.00 -2.93 -0.03; Ru 0.00 2.93 -0.03; Ru 0.00 0.00 -2.95; Al 4.48 1.53 4.45; Al 4.48 -1.53 4.45; Al -1.50 1.53 4.44; Al -1.50 -1.53 4.44; Al 1.49 1.53 7.45; Al 1.49 -1.53 7.45", "run_times": ["a reference's energy against its size, by r²SCAN in VASP, 3 runs (2 to 4 atoms): 88 to 187 s each on 32 vCPUs (AMD EPYC).", "a reference's energy against its size, by PBEsol in VASP (2 atoms): 73 s on 32 vCPUs (AMD EPYC).", "a reference's energy against its size, by RPBE in VASP (2 atoms): 58 s on 32 vCPUs (Intel Xeon).", "a relaxation by r²SCAN at the quick settings, in VASP, 15 runs (108 to 109 atoms): 2,525 to 19,289 s each on 32 vCPUs (AMD EPYC, Intel Xeon).", "the strained host, for its stiffness, by r²SCAN in VASP, 6 runs (2 atoms): 704 to 907 s each on 32 vCPUs (AMD EPYC, Intel Xeon).", "tests of the perfect cell for a distortion and a moment, by r²SCAN in VASP (108 atoms): 12,940 s on 32 vCPUs (AMD EPYC).", "a single point by r²SCAN at the final settings, and on a denser mesh with its density held, in VASP, 9 runs (108 to 109 atoms): 2,471 to 24,239 s each on 32 vCPUs (AMD EPYC, Intel Xeon).", "a search with the learned potential PET-MAD, 9 runs: 35 to 96 s each on 8 vCPUs (AMD EPYC, Intel Xeon).", "a single point by PBEsol at the final settings, in VASP, 6 runs (108 to 109 atoms): 596 to 5,298 s each on 32 vCPUs (AMD EPYC).", "a single point by RPBE at the final settings, in VASP, 6 runs (108 to 109 atoms): 871 to 5,807 s each on 32 vCPUs (AMD EPYC)."]}